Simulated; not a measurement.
{"film": "amorphous In–Ga–Zn oxide (In:Ga:Zn = 2:1:3)", "defect": "one H in an oxygen vacancy", "series": "Single H atoms in oxygen vacancies in amorphous In–Ga–Zn oxide (In:Ga:Zn = 2:1:3), from site to site", "method": "Plane-wave PAW DFT in our DFT code, at the one k-point (¼, ¼, ¼) and at the film's own fixed lattice. r²SCAN found the structures, with the middle of a smooth cutoff at 330 eV in the searches and then at 540 eV. HSE06, DD-PBE0 and HISS are single points at those structures, at 510 eV. DD-PBE0 has 1/ε∞ = 0.26 of exact exchange, by the film's calculated ε∞, and HISS is a double range-separated hybrid. An even number of electrons was relaxed without spin, and then tested for a lower magnetic state in r²SCAN, but in the hybrids only at saddles with a narrow gap. \"HSE06, relaxed\" is no single point, but has each structure converged again in HSE06. At each charge DFT relaxed starting structures about the site, and for a full shell that stayed there a learned potential proposed more. The lowest form at the site was taken, which needn't be the lowest in the cell. Where hops were searched, it then settled, step by step, into any lower minimum that it reaches with its electrons kept, either over less than 0.2 eV or, if that minimum is no hop away, by a way no higher than its lowest hop. Values are for the settled form unless they say otherwise. Only forms with the H on metal were searched, and a hydroxyl beside trapped electrons may lie lower. Further electrons count as the defect's if a metal within 4.2 Å of the H has a good share of them, so their trap may be a new bond beside it. Some starts at −1 moved metals or an O by 1 to 3 Å to make room for one, and how fast such a form arises is unknown. The learned potential followed up only the first round of those starts, and only where that gave a new or lower form. A hop moves an O or H by over 1.5 Å to another site, or changes what an H is bonded to. It keeps any trapped electrons at every minimum and saddle on its way, and in r²SCAN has a barrier back of at least 0.15 eV. Its barrier is r²SCAN's highest saddle over the start, with no zero-point energy or correction for images. Where it has several, those within 0.1 eV of that one were tested too, and some lower ones, as where its prefactor is large. Its rate adds the waiting time over any of them that lengthens the wait by a quarter or more in some method. An untested one may still be the slowest. A rate is along that one way, and counts no time in any minimum but the start. A hop's end may fall further. A single hop may be undone, so these aren't the activation energies of diffusion. Climbing-image nudged elastic bands (NEBs) ran towards the likeliest neighbouring minima. A saddle was sought at each hump, and any that converged was relaxed down both sides, until saddles, or NEBs with no hump, joined the two ends, or a few rounds had run. The lowest hops found are given, with each sort of end in turn. Rates are from harmonic transition-state theory with quantum modes and no thermal expansion, times Skodje and Truhlar's tunnelling factor for a parabolic barrier. A prefactor is one saddle's rate divided by exp(−barrier/kT), so it includes the zero-point energy, which the barrier leaves out. Every method's rate has r²SCAN's prefactor, in which any other mode within 15 cm⁻¹ of zero counts as 15. The modes are the whole cell's, at the lower cutoff. Structures and charges are r²SCAN's. In, Ga and Zn count as bonded to O within 2.65, 2.35 and 2.5 Å, and to H within 2.45, 2.2 and 2.25. A bond to O is broken or made if it passes that by 0.15 Å on both sides. Coordinates are in Å from the O, the vacant site, the H or the middle of two H.", "film's_making": "The film is modelled by 7 cubic, periodic and stoichiometric cells of 162 atoms, with no surface and no hydrogen of their own. A learned potential cooled each from a melt, at 10 K/ps from 1,900 to 700 K, at no pressure. 3 more of this film's cells were dropped for beginning to crystallise. r²SCAN relaxed the cells to zero pressure, though a cube keeps a shear stress of about 1 GPa, and aged them: it put a vacancy (neutral, and +2) or a proton at each O, or a hydride beside each metal atom, relaxed, undid that and relaxed again, and kept any form that was over 0.04 eV lower with no O–O or metal–metal bond. A wider search can still find lower ones. A sputtered or ALD film isn't made so, and its structure may differ.", "known_errors": "At 34 sites r²SCAN's search was repeated with twice the effort and another seed. Of their 50 lowest barriers, 37 stayed within 0.05 eV. The rest moved by a median of 24%, and three several-fold, mostly as the defect began in another form. At the full cutoff and with opposite finite differences, 12 hops' r²SCAN prefactors moved by 0.08 of a decade (root mean square; 20%), but the harmonic approximation itself wasn't tested. Converged again in cells eight times as large, in r²SCAN at the lower cutoff, 61 barriers moved by 0.10 eV (root mean square; 12% of their mean), and most where the defect rearranges the film widely. Nine more had saddles whose filled level lay over r²SCAN's conduction edge or within 0.3 eV of it, and at least four of those ionised. Even with their electrons kept at the defect, the nine fell by 25% on average (17% in HSE06 at those structures), and two by over 75%. At the same structures, 31 r²SCAN barriers differed in VASP by 0.05 eV (root mean square; 6%). Against the RPA at the same structures, 36 barriers of defects with H were on average 12% lower in r²SCAN, and 7 to 8% in HSE06 and DD-PBE0, while HISS's scattered by 12%. For 24 of bare vacancies, the root mean square difference was 5% in HSE06 and DD-PBE0, 10% in r²SCAN and 14% in HISS.", "lab_check": "We found no measured barrier or rate that is known to be this defect's, so these values are unchecked. Models of films' anneals and transistors' drift that were built on like calculations have missed their tests against measurements.", "cell": {"atoms": "In24 Ga12 Zn36 O90", "side_Å": 12.76, "film's_density_g/cm³": 6.06}, "site": "cell 7, site 161 (In2Zn2), an O that was chosen at random, apart from its cell's others", "charges": [{"charge": "+1", "start": {"vacant_O_site_in_the_perfect_film": {"its_metals_(and_how_many_O_each_has)": "Zn at 1.98 Å (4 O), Zn at 2.08 Å (5 O), In at 2.17 Å (6 O), In at 2.22 Å (6 O)", "Bader_charge_e": -1.29, "electron's_potential_energy_over_the_mean_at_O_eV": 0.21}, "hydrogen_is": "H on metal", "hydrogen": [{"nearest_O_Å": 2.804, "its_metals": "Zn at 1.73 Å (3 O), In at 2.41 Å (5 O)", "Bader_charge_e": -0.48}]}, "search": "36 relaxations at neighbouring places, 19 NEBs and 26 saddles", "ionising": "It can give electrons to the conduction band, as it becomes a hydroxyl. In r²SCAN the lowest such way found has its top 1.44 eV over the start. That is only an upper bound, and has no rate, since the band lies well over its true edge at this k-point. That way is lower than any hop that was found at this charge, so in r²SCAN it would probably ionise first.", "hops": [{"hop": "from H on metal to a hydroxyl", "saddles_on_the_way": 1, "H_moves_Å": [3.13], "film's_change": {"furthest_move": "O by 0.55 Å", "move_over_0.5_Å": "1 O", "bonds_made": "1 In–O"}, "saddle": {"its_unstable_mode_moves_most": "H", "hydrogen": [{"nearest_O_Å": 1.631, "its_metals": "In at 1.79 Å (4 O)", "Bader_charge_e": -0.08}], "atoms_within_3.5_Å_of_the_moving_H_xyz": "H 0.00 0.00 0.00; O -1.36 -0.45 -0.78; In 1.71 0.41 -0.30; Zn -2.10 -0.15 1.15; O -1.42 1.82 0.98; Zn -1.16 -2.35 -0.69; O 2.34 -1.61 -0.48; O 1.08 2.71 -0.07; Zn -1.58 -0.23 -2.69; In 0.38 2.46 1.96; O -1.83 -2.38 1.19; O 2.31 0.85 -2.26", "imaginary_wavenumber_cm⁻¹": 840}, "end": {"hydrogen_is": "a hydroxyl", "hydrogen": [{"nearest_O_Å": 1.001, "next_O_Å": 1.68, "between_those_O_Å": 2.67, "nearest_O's_metals": "Zn at 1.97 Å (4 O), Zn at 2.01 Å (4 O), In at 2.51 Å (5 O)", "Bader_charge_e": 0.62}], "trapped_electrons": {"of_the_highest_filled_level": "In with 5 O has 16% (and gains 0.52 e), In with 5 O has 14% (and gains 0.40 e)", "closest_of_those_metals": "In–In at 2.86 Å, against 3.21 in the perfect film"}}, "end_over_the_start_eV": {"r²SCAN": -0.24, "HSE06": -0.33, "DD-PBE0": -0.31, "HISS": -0.21, "HSE06, relaxed": -0.35}, "barrier_eV": {"r²SCAN": 1.63, "HSE06": 1.61, "DD-PBE0": 1.62, "HISS": 1.7, "HSE06, relaxed": 1.62}, "barrier's_range_across_methods": {"eV": 0.08, "percent_of_their_mean": 5}, "zero-point_change_eV": 0.01, "rates": {"100 °C": {"prefactor_THz": 5.9, "log10_of_the_rate_per_second": {"r²SCAN": -9.3, "HSE06": -9.0, "DD-PBE0": -9.2, "HISS": -10.1, "HSE06, relaxed": -9.1}, "range_in_decades": 1.1, "H's_rate_over_D's": 1.7}, "250 °C": {"prefactor_THz": 5.4, "log10_of_the_rate_per_second": {"r²SCAN": -3.0, "HSE06": -2.8, "DD-PBE0": -2.9, "HISS": -3.6, "HSE06, relaxed": -2.9}, "range_in_decades": 0.8, "H's_rate_over_D's": 1.5}, "400 °C": {"prefactor_THz": 5.2, "log10_of_the_rate_per_second": {"r²SCAN": 0.5, "HSE06": 0.6, "DD-PBE0": 0.6, "HISS": 0.0, "HSE06, relaxed": 0.6}, "range_in_decades": 0.6, "H's_rate_over_D's": 1.4}}}, {"hop": "from H on metal to a hydroxyl", "saddles_on_the_way": 1, "H_moves_Å": [3.08], "film's_change": {"furthest_move": "O by 0.80 Å", "move_over_0.5_Å": "2 O and 1 In", "bonds_made": "1 In–O"}, "saddle": {"its_unstable_mode_moves_most": "H", "hydrogen": [{"nearest_O_Å": 1.416, "next_O_Å": 2.49, "between_those_O_Å": 3.15, "nearest_O's_metals": "Zn at 2.02 Å (4 O), In at 2.27 Å (5 O), In at 2.28 Å (6 O)", "its_metals": "In at 2.02 Å (5 O), In at 2.05 Å (5 O)", "Bader_charge_e": -0.06}], "atoms_within_3.5_Å_of_the_moving_H_xyz": "H 0.00 0.00 0.00; O -1.19 0.76 0.08; In 1.57 -0.28 -1.25; In 0.65 1.61 1.11; Zn -2.18 -0.91 0.64; O -0.17 -1.16 -2.20; O 1.25 2.08 -0.95; O -1.57 -1.10 2.51; O 0.51 0.95 3.04; O -1.63 -2.84 0.24; In -0.60 2.98 -1.25; Zn -0.88 -2.81 -1.60; O 2.41 -2.20 -1.22; O -0.64 3.30 0.93", "imaginary_wavenumber_cm⁻¹": 1429}, "end": {"hydrogen_is": "a hydroxyl", "hydrogen": [{"nearest_O_Å": 1.021, "next_O_Å": 1.55, "between_those_O_Å": 2.56, "nearest_O's_metals": "Zn at 2.04 Å (4 O), In at 2.45 Å (5 O), In at 2.55 Å (6 O), In at 2.63 Å (6 O)", "Bader_charge_e": 0.62}], "trapped_electrons": {"of_the_highest_filled_level": "In with 5 O has 20% (and gains 0.65 e), In with 5 O has 10% (and gains 0.28 e), Zn with 3 O has 6% (and gains 0.12 e)", "closest_of_those_metals": "In–In at 2.86 Å, against 3.21 in the perfect film"}}, "end_over_the_start_eV": {"r²SCAN": -0.18, "HSE06": -0.27, "DD-PBE0": -0.24, "HISS": -0.13, "HSE06, relaxed": -0.27}, "barrier_eV": {"r²SCAN": 1.69, "HSE06": 1.72, "DD-PBE0": 1.74, "HISS": 1.9, "HSE06, relaxed": 1.71}, "barrier's_range_across_methods": {"eV": 0.21, "percent_of_their_mean": 12}, "zero-point_change_eV": -0.03, "rates": {"100 °C": {"prefactor_THz": 960.0, "log10_of_the_rate_per_second": {"r²SCAN": -7.9, "HSE06": -8.2, "DD-PBE0": -8.6, "HISS": -10.7, "HSE06, relaxed": -8.1}, "range_in_decades": 2.8, "H's_rate_over_D's": 4.6}, "250 °C": {"prefactor_THz": 280.0, "log10_of_the_rate_per_second": {"r²SCAN": -1.8, "HSE06": -2.1, "DD-PBE0": -2.3, "HISS": -3.9, "HSE06, relaxed": -2.0}, "range_in_decades": 2.0, "H's_rate_over_D's": 2.0}, "400 °C": {"prefactor_THz": 200.0, "log10_of_the_rate_per_second": {"r²SCAN": 1.6, "HSE06": 1.4, "DD-PBE0": 1.3, "HISS": 0.1, "HSE06, relaxed": 1.5}, "range_in_decades": 1.6, "H's_rate_over_D's": 1.7}}}, {"hop": "H moves among the metals", "saddles_on_the_way": 1, "H_moves_Å": [4.36], "film's_change": {"furthest_move": "Zn by 1.12 Å", "move_over_0.5_Å": "1 Zn"}, "saddle": {"its_unstable_mode_moves_most": "H", "hydrogen": [{"nearest_O_Å": 2.175, "its_metals": "Zn at 1.51 Å (2 O), Ga at 1.93 Å (4 O), Zn at 2.20 Å (4 O)", "Bader_charge_e": -0.36}], "atoms_within_3.5_Å_of_the_moving_H_xyz": "H 0.00 0.00 0.00; Zn -1.23 -0.34 0.81; Ga 1.82 0.64 -0.03; O 0.73 1.90 0.76; O 1.64 -0.79 -1.19; Zn -0.09 -1.00 -1.96; O -1.57 -1.63 -0.72; In 0.26 1.50 2.75; O -2.18 -0.10 2.33; Zn -0.86 -3.15 0.20; O 3.08 0.17 1.21; O -0.89 0.39 -3.17; O 0.72 -0.43 3.27; Zn 0.53 3.41 -0.33", "imaginary_wavenumber_cm⁻¹": 446}, "end": {"hydrogen_is": "H on metal", "hydrogen": [{"nearest_O_Å": 2.54, "its_metals": "Zn at 1.68 Å (3 O), Zn at 1.78 Å (3 O)", "Bader_charge_e": -0.43}]}, "end_over_the_start_eV": {"r²SCAN": 1.17, "HSE06": 1.16, "DD-PBE0": 1.15, "HISS": 1.11, "HSE06, relaxed": 1.15}, "barrier_eV": {"r²SCAN": 2.46, "HSE06": 2.46, "DD-PBE0": 2.46, "HISS": 2.45, "HSE06, relaxed": 2.46}, "barrier's_range_across_methods": {"eV": 0.01, "percent_of_their_mean": 0}, "zero-point_change_eV": 0.07, "rates": {"100 °C": {"prefactor_THz": 1.2, "log10_of_the_rate_per_second": {"r²SCAN": -21.1, "HSE06": -21.2, "DD-PBE0": -21.2, "HISS": -21.0, "HSE06, relaxed": -21.2}, "range_in_decades": 0.1, "H's_rate_over_D's": 0.9}, "250 °C": {"prefactor_THz": 2.3, "log10_of_the_rate_per_second": {"r²SCAN": -11.3, "HSE06": -11.4, "DD-PBE0": -11.4, "HISS": -11.3, "HSE06, relaxed": -11.4}, "range_in_decades": 0.1, "H's_rate_over_D's": 1.0}, "400 °C": {"prefactor_THz": 3.1, "log10_of_the_rate_per_second": {"r²SCAN": -5.9, "HSE06": -5.9, "DD-PBE0": -5.9, "HISS": -5.9, "HSE06, relaxed": -5.9}, "range_in_decades": 0.1, "H's_rate_over_D's": 1.1}}}], "notes": ["The search also has a saddle that r²SCAN converged from a structure to which HSE06 had carried a higher one."]}], "note_on_the_runs": "A run of rough relaxations has up to four, with the time of all and the steps of the longest.", "run_times": ["rough r²SCAN relaxations of a search, in our DFT code, 9 runs (162 atoms): 573 to 1,223 s each on 4 vCPUs (AMD EPYC, Intel Xeon).", "rough r²SCAN bands, with their saddles and descents, in our DFT code, 16 runs (162 atoms): 136 to 4,753 s each on 8 vCPUs (AMD EPYC, Intel Xeon).", "rough r²SCAN bands, with their saddles and descents, in our DFT code, 3 runs (162 atoms): 539 to 3,205 s each on 4 vCPUs (AMD EPYC, Intel Xeon).", "r²SCAN saddle search and single point, in our DFT code, 5 runs (162 atoms): 382 to 495 s each on 8 vCPUs (AMD EPYC 9755, Intel Xeon).", "HSE06 saddle search and single point, in our DFT code, 4 runs (162 atoms): 26 to 57 s each on one H100.", "a rough r²SCAN saddle and its descents, in our DFT code (162 atoms): 2,609 s on 4 vCPUs (Intel Xeon).", "single points in HSE06, DD-PBE0, HISS, with the search for lower states, in our DFT code, 6 runs (162 atoms): 41 to 108 s each on one H100.", "r²SCAN relaxation and single point, in our DFT code, 3 runs (162 atoms): 379 to 533 s each on 8 vCPUs (Intel Xeon).", "HSE06 relaxation and single point, in our DFT code, 3 runs (162 atoms): 29 to 40 s each on one H100.", "the whole cell's rough r²SCAN force constants, by finite differences, in our DFT code, 4 runs (162 atoms): 164 to 194 s each on one H100."]}